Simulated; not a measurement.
{"series": "N replaced by 3 F, on β-Si₃N₄(0001) with 6.0 F and 6.0 NH per nm²", "what_changes": "the coverage", "about": "These values are gathered from the members' own records, and the series may have further members that aren't given here. A pair of members is compared in the methods that have both. The methods disagree on it if two put it in opposite orders, each by more than any stated margin, and it's otherwise too close to tell if one is within that margin. Signs are counted likewise. A percentage is null where the mean size is within the margin. Agreement between methods doesn't show that they're right.", "quantities": [{"quantity": "the mean energy of N(surface) + 3 HF(g) → 3 F(surface) + NH₃(g), in eV", "methods_and_checks": ["r²SCAN+rVV10, on the lowest structures that a search on learned potentials and DFT's relaxations found. A mean or a change counts from the starting surface. RPBE, rev-vdW-DF2 and HSE06 are single points on the r²SCAN+rVV10 structures and lattice, and of those only rev-vdW-DF2 has dispersion. The cell keeps the untreated lattice, so a modified layer can be strained. Energies have no zero-point, thermal or spin–orbit terms, and none is a barrier. These values haven't been checked against measurements."], "members": [{"member": "0.7 per nm², or 1/3 for each (1×1) cell of the unreconstructed face", "note": "Back bonds broken in the cell, besides those of the atoms that were exchanged: 1. Added atoms that lie beneath a neighbour: 0. Atoms other than H, N, O, S and halogens that lie over 1.2 Å from the starting places that they best match: 1 Si (up to 2.0 Å; 1 lifted by over 1.5 Å, and at most 1.8).", "r²SCAN+rVV10": -2.65, "RPBE": -2.11, "rev-vdW-DF2": -2.29, "HSE06": -2.25}, {"member": "1.3 per nm², or 2/3 for each (1×1) cell of the unreconstructed face", "note": "Back bonds broken in the cell, besides those of the atoms that were exchanged: 2. Added atoms that lie beneath a neighbour: 0. Atoms other than H, N, O, S and halogens that lie over 1.2 Å from the starting places that they best match: 2 Si (up to 2.0 Å; 2 lifted by over 1.5 Å, and at most 1.8).", "r²SCAN+rVV10": -2.66, "RPBE": -2.11, "rev-vdW-DF2": -2.29, "HSE06": -2.26}, {"member": "2.0 per nm², or 1 for each (1×1) cell of the unreconstructed face", "note": "Back bonds broken in the cell, besides those of the atoms that were exchanged: 3. Added atoms that lie beneath a neighbour: 0. Atoms other than H, N, O, S and halogens that lie over 1.2 Å from the starting places that they best match: 3 Si (up to 2.0 Å; 3 lifted by over 1.5 Å, and at most 1.8).", "r²SCAN+rVV10": -2.67, "RPBE": -2.1, "rev-vdW-DF2": -2.3, "HSE06": -2.26}, {"member": "2.7 per nm², or 4/3 for each (1×1) cell of the unreconstructed face", "note": "Back bonds broken in the cell, besides those of the atoms that were exchanged: 3. Added atoms that lie beneath a neighbour: 0. Atoms other than H, N, O, S and halogens that lie over 1.2 Å from the starting places that they best match: 4 Si (up to 4.9 Å; 3 lifted by over 1.5 Å, and at most 2.7). New bonds among the surface's own atoms: 1 Si–N. Its own record lists a doubt.", "r²SCAN+rVV10": -2.39, "RPBE": -1.77, "rev-vdW-DF2": -2.04, "HSE06": -1.95}, {"member": "4.0 per nm², or 2 for each (1×1) cell of the unreconstructed face", "note": "Back bonds broken in the cell, besides those of the atoms that were exchanged: 11 (1 of them to the starting surface's bridging OH, NHₓ or F). Added atoms that lie beneath a neighbour: 0. Atoms other than H, N, O, S and halogens that lie over 1.2 Å from the starting places that they best match: 6 Si (up to 3.8 Å; 6 lifted by over 1.5 Å, and at most 3.8). New bonds among the surface's own atoms: 6 Si–N.", "r²SCAN+rVV10": -3.06, "RPBE": -2.6, "rev-vdW-DF2": -2.71, "HSE06": -2.7}], "agreement": {"margin": 0.03, "all methods": {"on_each_member's_sign": {"agree": 5, "disagree": 0}, "on_each_pair's_order": {"agree": 7, "disagree": 0, "too_close_to_tell": 3}}, "RPBE against r²SCAN+rVV10": {"on_each_member's_sign": {"agree": 5, "disagree": 0}, "on_each_pair's_order": {"agree": 7, "disagree": 0, "too_close_to_tell": 3}, "mean_difference": 0.548, "mean_absolute_difference_as_percent_of_the_mean_size": 20.4, "mean_absolute_difference_in_changes_between_members_as_percent_of_their_mean_size": 25.7}, "rev-vdW-DF2 against r²SCAN+rVV10": {"on_each_member's_sign": {"agree": 5, "disagree": 0}, "on_each_pair's_order": {"agree": 7, "disagree": 0, "too_close_to_tell": 3}, "mean_difference": 0.36, "mean_absolute_difference_as_percent_of_the_mean_size": 13.4, "mean_absolute_difference_in_changes_between_members_as_percent_of_their_mean_size": 4.4}, "HSE06 against r²SCAN+rVV10": {"on_each_member's_sign": {"agree": 5, "disagree": 0}, "on_each_pair's_order": {"agree": 7, "disagree": 0, "too_close_to_tell": 3}, "mean_difference": 0.402, "mean_absolute_difference_as_percent_of_the_mean_size": 15.0, "mean_absolute_difference_in_changes_between_members_as_percent_of_their_mean_size": 12.5}}}, {"quantity": "the rise of the vacuum level over the slab's inside, in eV", "methods_and_checks": ["r²SCAN+rVV10, on the lowest structures that a search on learned potentials and DFT's relaxations found. A mean or a change counts from the starting surface. RPBE, rev-vdW-DF2 and HSE06 are single points on the r²SCAN+rVV10 structures and lattice, and of those only rev-vdW-DF2 has dispersion. The cell keeps the untreated lattice, so a modified layer can be strained. Energies have no zero-point, thermal or spin–orbit terms, and none is a barrier. These values haven't been checked against measurements. A rebuilt layer's shift of levels depends on the structure that its search ended in, which all the methods share. In 76 such layers a second search moved it by a mean 22% (0.24 eV) in r²SCAN+rVV10, and by up to 2 eV, with a change of sign. It moved 78 plain overlayers' shifts by a mean 4%, and seven of those by 0.05 to 0.5 eV."], "members": [{"member": "0.7 per nm², or 1/3 for each (1×1) cell of the unreconstructed face", "r²SCAN+rVV10": 0.22, "RPBE": 0.21, "rev-vdW-DF2": 0.21, "HSE06": 0.22}, {"member": "1.3 per nm², or 2/3 for each (1×1) cell of the unreconstructed face", "r²SCAN+rVV10": 0.42, "RPBE": 0.41, "rev-vdW-DF2": 0.4, "HSE06": 0.44}, {"member": "2.0 per nm², or 1 for each (1×1) cell of the unreconstructed face", "r²SCAN+rVV10": 0.56, "RPBE": 0.55, "rev-vdW-DF2": 0.54, "HSE06": 0.58}, {"member": "2.7 per nm², or 4/3 for each (1×1) cell of the unreconstructed face", "note": "Its own record lists a doubt.", "r²SCAN+rVV10": 0.74, "RPBE": 0.73, "rev-vdW-DF2": 0.72, "HSE06": 0.77}, {"member": "4.0 per nm², or 2 for each (1×1) cell of the unreconstructed face", "r²SCAN+rVV10": 1.24, "RPBE": 1.21, "rev-vdW-DF2": 1.2, "HSE06": 1.29}], "agreement": {"margin": 0.03, "all methods": {"on_each_member's_sign": {"agree": 5, "disagree": 0}, "on_each_pair's_order": {"agree": 10, "disagree": 0}}, "RPBE against r²SCAN+rVV10": {"on_each_member's_sign": {"agree": 5, "disagree": 0}, "on_each_pair's_order": {"agree": 10, "disagree": 0}, "mean_difference": -0.014, "mean_absolute_difference_as_percent_of_the_mean_size": 2.2, "mean_absolute_difference_in_changes_between_members_as_percent_of_their_mean_size": 1.7}, "rev-vdW-DF2 against r²SCAN+rVV10": {"on_each_member's_sign": {"agree": 5, "disagree": 0}, "on_each_pair's_order": {"agree": 10, "disagree": 0}, "mean_difference": -0.022, "mean_absolute_difference_as_percent_of_the_mean_size": 3.5, "mean_absolute_difference_in_changes_between_members_as_percent_of_their_mean_size": 2.5}, "HSE06 against r²SCAN+rVV10": {"on_each_member's_sign": {"agree": 5, "disagree": 0}, "on_each_pair's_order": {"agree": 10, "disagree": 0}, "mean_difference": 0.024, "mean_absolute_difference_as_percent_of_the_mean_size": 3.8, "mean_absolute_difference_in_changes_between_members_as_percent_of_their_mean_size": 4.7}}}, {"quantity": "the energy to take off SiF₄(g), in eV", "methods_and_checks": ["r²SCAN+rVV10. Each value is one local removal from the lowest structure that a search found, with ligands from within 5 Å. What stays behind was only relaxed, so a value is an upper bound, and can jump by several eV between members with the atom that was within reach and how well its hole heals. All the methods share those structures, so their agreement doesn't make such a jump a trend in etching. None has been checked against a measurement. RPBE, rev-vdW-DF2 and HSE06 are single points on the r²SCAN+rVV10 structures and lattice, and of those only rev-vdW-DF2 has dispersion. The cell keeps the untreated lattice, so a modified layer can be strained. Energies have no zero-point, thermal or spin–orbit terms, and none is a barrier."], "members": [{"member": "0.7 per nm², or 1/3 for each (1×1) cell of the unreconstructed face", "note": "Bonds cut: 1 Si–N and 1 Si–F. It had 3 of its 4 ligands, and took 1 from other atoms.", "r²SCAN+rVV10": 4.29, "RPBE": 2.86, "rev-vdW-DF2": 3.81, "HSE06": 3.72}, {"member": "1.3 per nm², or 2/3 for each (1×1) cell of the unreconstructed face", "note": "Bonds cut: 1 Si–N and 1 Si–F. It had 3 of its 4 ligands, and took 1 from other atoms.", "r²SCAN+rVV10": 3.84, "RPBE": 2.9, "rev-vdW-DF2": 3.51, "HSE06": 3.43}, {"member": "2.0 per nm², or 1 for each (1×1) cell of the unreconstructed face", "note": "Bonds cut: 1 Si–N and 1 Si–F. It had 3 of its 4 ligands, and took 1 from other atoms.", "r²SCAN+rVV10": 3.85, "RPBE": 2.8, "rev-vdW-DF2": 3.47, "HSE06": 3.39}, {"member": "2.7 per nm², or 4/3 for each (1×1) cell of the unreconstructed face", "note": "Bonds cut: 1 Si–N and 1 Si–F. It had 3 of its 4 ligands, and took 1 from other atoms. Its own record lists a doubt.", "r²SCAN+rVV10": 2.65, "RPBE": 1.78, "rev-vdW-DF2": 2.4, "HSE06": 2.2}, {"member": "4.0 per nm², or 2 for each (1×1) cell of the unreconstructed face", "note": "Bonds cut: 1 Si–N and 1 Si–F. It had 3 of its 4 ligands, and took 1 from other atoms.", "r²SCAN+rVV10": 0.83, "RPBE": 0.39, "rev-vdW-DF2": 0.71, "HSE06": 0.53}], "agreement": {"margin": 0.03, "all methods": {"on_each_member's_sign": {"agree": 5, "disagree": 0}, "on_each_pair's_order": {"agree": 8, "disagree": 1, "too_close_to_tell": 1}}, "RPBE against r²SCAN+rVV10": {"on_each_member's_sign": {"agree": 5, "disagree": 0}, "on_each_pair's_order": {"agree": 8, "disagree": 1, "too_close_to_tell": 1}, "mean_difference": -0.946, "mean_absolute_difference_as_percent_of_the_mean_size": 30.6, "mean_absolute_difference_in_changes_between_members_as_percent_of_their_mean_size": 26.6}, "rev-vdW-DF2 against r²SCAN+rVV10": {"on_each_member's_sign": {"agree": 5, "disagree": 0}, "on_each_pair's_order": {"agree": 9, "disagree": 0, "too_close_to_tell": 1}, "mean_difference": -0.312, "mean_absolute_difference_as_percent_of_the_mean_size": 10.1, "mean_absolute_difference_in_changes_between_members_as_percent_of_their_mean_size": 10.5}, "HSE06 against r²SCAN+rVV10": {"on_each_member's_sign": {"agree": 5, "disagree": 0}, "on_each_pair's_order": {"agree": 9, "disagree": 0, "too_close_to_tell": 1}, "mean_difference": -0.438, "mean_absolute_difference_as_percent_of_the_mean_size": 14.2, "mean_absolute_difference_in_changes_between_members_as_percent_of_their_mean_size": 7.3}}}]}